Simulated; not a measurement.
{"reaction": "Pt(CH3)2(cod) + H → Pt(cyclo[CH2CH2CHCHCH2CHCHCH])(CH3)2 + H2", "what": "Abstraction in the gas: H takes H from C.", "abbreviations": {"cod": "1,5-cyclooctadiene, C8H12"}, "about": "One reaction of two uncharged molecules in the gas. The first is a precursor for atomic layer or chemical vapour deposition, a fragment of one or the product of its earlier exchanges, and the other a co-reactant, etchant, by-product or radical that it may meet. Such reactions run where doses overlap, and are only analogues of those on a surface. The reaction was listed by rule, so the same pair may react faster in another way, and its molecules may never have been made. Each is taken as a monomer, though some, such as BH3 and many of Al's, dimerise. Formulas show which atoms are joined, and no multiple bonds.", "method": {"program": "PySCF 2.15.1, in Gaussian basis sets with density fitting. Elements beyond Kr have scalar-relativistic core potentials, and lighter ones no relativity.", "search": "The learned potential OrbMol-v2 searched each molecule's shapes, conformers and spins. It sought the path from random guesses with the bonds half made, and by drawing the free molecules together, and followed each saddle down on both sides. Isomers of one complex are taken to interconvert freely.", "structures": "The lowest few forms of each molecule and the lowest path's saddles were relaxed in ωB97X-D3(BJ), in def2-TZVP with def2-SVP on C and H. So were that path's intermediates, and the reactants' complex and the deepest one where the potential binds them by over 34 kJ/mol, in one whole spin. That functional also gave the harmonic vibrations (by finite differences), the dipoles, the Mayer bond orders and the Hirshfeld charges, whose free atoms are spherical, spin-restricted Hartree–Fock ones.", "energies": "Single points on those structures in def2-TZVPD, with no counterpoise correction. ωB97M-V is the main method, and each molecule has the spin that is lowest in it. Open shells are unrestricted, and so is a singlet saddle, pair's complex or molecule with a partly filled d shell, where ωB97X-D3(BJ) finds that lower. Those states were tested for stability only in that functional, from which the others start. The d⁰ molecules of Cr, Ru and Os were tested too, unless a doubt says otherwise, but are taken as open shells only where all four functionals prefer that by 8 kJ/mol or more, since exact exchange favours it. Other singlet molecules are restricted and untested. r²SCAN has no exact exchange, and usually puts barriers too low. Spin–orbit coupling is left out, but for the levels of free O, OH and halogen atoms, which are from separate first-order PBE0 runs in our DFT code.", "thermal_terms": "Ideal gases at 1 bar, of rigid rotors with unscaled harmonic vibrations, each in one conformer. The entropy of modes under about 100 cm⁻¹ is damped by Grimme's formula. All the methods share these terms.", "rates": "Transition-state theory from the free reactants over each saddle, with Eckart's tunnelling. That is in series with their meeting, as hard spheres 5 Å across, and with the products' parting, by detailed balance with such a meeting (or for a single product, with its falling apart at kT/h). They're forward rates, in the limit of high pressure, with any complex in a steady state. An error of 10 kJ/mol changes one eightfold at 300 °C. The shared entropies' error can be tenfold too, and isn't in the spread."}, "known_errors": ["Against measurements on small molecules, ωB97M-V missed three of our five marks. Its reaction enthalpies are off by 7 kJ/mol on average (8%) in 27 cases with no transition metal, which passed, and by 20 (24%) in 14 with one, which missed. Its 16 rates of abstraction are off threefold on average, which passed. Its 12 other rates are off twentyfold, and their changes between like cases by 106%, which missed. The worst are its only two of transition metals: Ti(NMe2)4 with NH3 is ten million times too slow, for no known reason, and Fe(CO)4 with H2, which changes spin, 20,000 times too fast. Its 20 activation energies are off by 7 kJ/mol (42%), which missed. In that order CCSD(T), which lacks that Ti case, is off by 6%, 16%, elevenfold, eightfold and 21%. Four more cases have no calculated rate. Nearly all the rates are of silanes and germanes, and none is of Mo, W, Ru, Rh or Ir, nor of an exchange between centres, a silylation, an addition to an oxo or a transfer of O.", "In 47 random cases with a rate, most of them small, a separate search from other random starts gave one over ten times higher in 1 (2%), by 300,000 times, and over ten times lower in 2.", "DFT refines only the potential's lowest saddle for a stage, unless that fails. "], "molecules": {"Pt(CH3)2(cod)": {"spin": "singlet", "reacting_bonds": ["C–H 1.11 Å, order 0.94"], "charges_e": ["Pt +0.36", "C -0.07"], "dipole_D": 3.82, "symmetry_number": 2}, "H": {"spin": "doublet", "dipole_D": 0.0, "symmetry_number": 1}, "Pt(cyclo[CH2CH2CHCHCH2CHCHCH])(CH3)2": {"spin": "doublet", "charges_e": ["Pt +0.35"], "dipole_D": 3.62, "symmetry_number": 1}, "H2": {"spin": "singlet", "reacting_bonds": ["H–H 0.76 Å, order 1.00"], "dipole_D": 0.0, "symmetry_number": 2}}, "reaction_enthalpy_at_298_K_kJ_mol": {"ωB97M-V": -57.4, "PW6B95-D3(BJ)": -67.7, "PBE0-D3(BJ)": -56.9, "r²SCAN-D4": -78.1, "range": "21.2 kJ/mol, 33% of their mean size", "signs": "agree"}, "of_which_zero_point_kJ_mol": -10.8, "reaction_entropy_at_298_K_J_mol_K": 31.9, "ωB97M-V_reaction_free_energy_at_1_bar_kJ_mol": {"100 °C": -69.3, "200 °C": -72.7, "300 °C": -76.1, "400 °C": -79.7}, "paths": [{"whole_spin": "doublet", "tries": 176, "path": "The lowest found. A lower one may exist.", "stages": [{"saddle_between": "the reactants' complex and the products' complex, by descents on the potential, whose saddle is like this one", "imaginary_mode_cm-1": "1404i", "enthalpy_over_the_free_reactants_at_298_K_kJ_mol": {"ωB97M-V": 18.2, "PW6B95-D3(BJ)": 7.3, "PBE0-D3(BJ)": 3.2, "r²SCAN-D4": -14.7, "range": "32.9 kJ/mol, 303% of their mean size", "signs": "differ"}, "of_which_zero_point_kJ_mol": -7.1, "entropy_at_298_K_J_mol_K": -90.0, "parting": ["C–H 1.28 Å, order 0.56"], "forming": ["H–H 1.01 Å, order 0.42"], "charge_on_the_first_reactants_atoms_e": 0.03, "spin_on_them": 0.51, "structure_Å": "Pt 0.00 0.00 0.00; C 1.42 0.14 -1.48; H 2.43 -0.14 -1.13; H 1.48 1.15 -1.91; H 1.15 -0.55 -2.30; C -1.16 1.22 -1.18; H -1.10 0.93 -2.25; H -2.22 1.21 -0.88; H -0.79 2.26 -1.11; C -1.68 -0.70 1.29; H -2.55 -0.65 0.62; C -1.20 0.50 1.79; H -1.74 1.41 1.50; C -0.23 0.67 2.94; H -0.78 0.67 3.90; H 0.21 1.68 2.84; C 0.90 -0.36 2.96; H 0.59 -1.28 3.48; H 1.74 0.04 3.55; C 1.42 -0.72 1.57; H 2.37 -0.28 1.28; C 0.97 -1.81 0.83; H 1.62 -2.18 0.03; C -0.14 -2.72 1.23; H 0.33 -3.53 2.11; H -0.40 -3.41 0.41; C -1.37 -2.07 1.87; H -1.25 -2.00 2.96; H -2.24 -2.73 1.70; H 0.64 -4.10 2.88"}], "lowest_complexes_found": [{"what": "the reactants' complex", "enthalpy_over_the_free_reactants_at_298_K_kJ_mol": {"ωB97M-V": -92.7, "PW6B95-D3(BJ)": -87.4, "PBE0-D3(BJ)": -92.4, "r²SCAN-D4": -105.0, "range": "17.6 kJ/mol, 19% of their mean size", "signs": "agree"}, "entropy_at_298_K_J_mol_K": -99.7, "parting": ["C–H 1.10 Å, order 0.94"], "forming": ["H–H 2.72 Å, order 0.00"], "other_bonds_between_the_two": ["Pt–H 1.63 Å, order 0.80"], "charge_on_the_first_reactants_atoms_e": 0.07, "spin_on_them": 0.8}]}], "rates": {"°C": [100, 200, 300, 400], "log10_rate_constant_cm3_per_molecule_and_s": {"ωB97M-V": [-13.1, -12.6, -12.2, -11.9], "PW6B95-D3(BJ)": [-11.7, -11.5, -11.3, -11.1], "PBE0-D3(BJ)": [-11.2, -11.1, -10.9, -10.8], "r²SCAN-D4": [-9.2, -9.4, -9.5, -9.6], "range": [3.9, 3.2, 2.7, 2.3]}, "ωB97M-V_log10_chance_per_collision": [-4.5, -4.0, -3.7, -3.4], "ωB97M-V_limited_at_300_°C_by": "a saddle", "ωB97M-V_tunnelling_factor_at_the_highest_saddle": [3.4, 2.2, 1.7, 1.5]}, "run_times": ["search over shapes, conformers and spins, with the learned potential OrbMol-v2, 2 runs (28 to 29 atoms): 116 to 180 s each on 16 vCPUs (AMD EPYC).", "ωB97X-D3(BJ) relaxations and vibrations, and single points in four functionals, in PySCF, 2 runs (28 to 29 atoms): 2,460 to 5,615 s each on 8 vCPUs (AMD EPYC).", "ωB97X-D3(BJ) relaxations and vibrations, and single points in four functionals, in PySCF, 2 runs (1 to 2 atoms): 3 to 8 s each on 4 vCPUs (AMD EPYC).", "search over shapes, conformers and spins, with the learned potential OrbMol-v2 (2 atoms): 12 s on 4 vCPUs (Intel Xeon).", "search for a reaction's path, with the learned potential OrbMol-v2, 2 runs (30 atoms): 972 to 1,302 s each on 16 vCPUs (AMD EPYC).", "ωB97X-D3(BJ) saddle search and vibrations, and single points in four functionals, in PySCF (30 atoms): 6,980 s on 8 vCPUs (Intel Xeon).", "ωB97X-D3(BJ) relaxation of a complex, its vibrations, and single points in four functionals, in PySCF (30 atoms): 6,481 s on 8 vCPUs (AMD EPYC)."]}